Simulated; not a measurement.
{"subject": "A substitution in water: the Ga–O bond of [OH2]->[Ga+3:1](<-[OH2])(<-[OH2])(<-[OH2])(<-[OH2])<-[OH2:2], attacked in water by water, with 3 further water molecules", "context": "The etchant is met in rinses and every aqueous bath. Clusters and etchants are crossed systematically, so this needn't be a workable etch, and one step's rate isn't a film's etch rate.", "cluster_smiles": "[OH2]->[Ga+3:1](<-[OH2])(<-[OH2])(<-[OH2])(<-[OH2])<-[OH2:2]", "etchant_smiles": "[OH2:3]", "numbered_atoms": "1 is the centre, 2 leaves it, and 3 or an atom like it attacks. Protons on N, O, S and halogens are free to move, so the names are of the starting forms.", "total_charge": 3, "method": {"search": "A learned potential (OrbMol-v2), with a correction for the solvent that we fitted to DFT, searched at random for the complexes, intermediates and saddles, with protons passing directly or by way of the other molecules. It kept only paths on which the named etchant breaks the named bond, though a water may bind the centre too, and which leave the cluster's other bonds whole. So an attack by another of the molecules, on another bond or on a capping group may be faster. Most of that search ran on a quicker network that we taught to copy the potential, which then refined the lowest. A second search tried more of the waters on each metal, and other ways of sharing them and their protons, at the minima and saddles of the likelier paths, and a third did so again at those that then seemed to decide the barrier. DFT converged those that seemed clearly lower, and ωB97M-V chose among them. B3LYP-D4 binds each of a metal's ligands about 10 kJ/mol more weakly than ωB97M-V. That, and its liking for H₃O⁺, were then allowed for in choosing those forms, the paths and the side wells. All structures are closed shells, so no path by way of radicals, or of the solid's own electrons and holes, was searched.", "structures_and_vibrations": "B3LYP-D4 in PySCF, in a C-PCM continuum of water with SMD's radii (but at least 2 Å for metals), then converged the lowest candidates, followed each saddle downhill to both its ends by relaxations in short steps, and gave the vibrations, by differences of its forces. Its basis is def2-SVP on H to F, and def2-TZVP on heavier atoms without the main groups' f functions, with diffuse functions on N, chalcogens and halogens. Every structure, vibration and energy here is from DFT or beyond. ", "energies": "Final energies are single points by PySCF, in the def2-TZVPD basis with density fitting, in SMD's continuum of water at 25 °C, with SMD18's radii for Br and I and at least 2 Å for each metal. Elements past Kr have def2's scalar-relativistic core potentials, and there is no other relativity, no spin–orbit coupling and no counterpoise correction. The second continuum is C-PCM, with 1.2 times the van der Waals radii (1.32 Å for H, and at least 2.4 Å for metals) and no surface tensions. The values in a vacuum are on the same structures. There most ions with two or more negative charges don't bind their last electrons, which only the basis holds in. CCSD(T) is a composite estimate of its basis limit in a vacuum, with ωB97M-V's solvation energy added: Hartree–Fock in quadruple zeta, MP2's correlation extrapolated from triple and quadruple zeta (both by PySCF), and Psi4's DLPNO-CCSD(T) less its local MP2 in triple zeta, with its normal cut-offs, but for a tight one on pairs and looser ones on triples. The bases are jun-cc-pV(n+d)Z for H, B to F and Al to Cl, cc-pwCVnZ for the d block, and aug-cc-pwCVnZ less its highest diffuse shell for the heavier p block, with core potentials from Cu on. The d block's outer cores and the heavier p block's d shells are correlated, and other cores are frozen. On 14 small reactions of ours, the local approximation was 0.014 eV (0.6% of their mean size) from canonical CCSD(T) on average, and at most 0.04 eV (3%), and bound every complex a little too weakly.", "charges_and_bond_orders": "Charges, Wiberg's bond orders (both in intrinsic atomic orbitals) and frontier levels are ωB97M-V's in SMD. Atoms are numbered by their lines in that point's own structure, and angles are in degrees.", "free_energies": "A free energy adds to each method's energy the zero-point and thermal terms of a rigid rotor and harmonic oscillator, with Grimme's free-rotor entropy for soft modes, at 1 mol/L. Each state is the lowest arrangement that was found for it, with no symmetry number or entropy of conformers, so values are for one bond. Changes of conformer and of hydrogen bonds, the moves of protons away from an intermediate's centre or within the reactants' and products' complexes, and a metal's uptake of water are all taken to be fast.", "barriers_and_rates": "The barrier is the largest rise in free energy along the path, from the separate reactants, their complex, or any intermediate that is reached before that rise's top. B3LYP-D4, with estimated thermal terms, judges which minima off the path are so reached. But where such a minimum seemed deep enough to raise the barrier, and its way in lay within about 30 kJ/mol of that top, ωB97M-V at 25 °C settles it for all methods. Every method's barrier is along the path that is lowest by ωB97M-V, which needn't be its own lowest. Rates are Eyring's, with no tunnelling or recrossing. The continuum is that of pure water at 25 °C at every temperature, which is a rough stand-in for a hot or concentrated bath, and its own entropy is counted in the energy. Bringing molecules together costs a gas's entropy here, so a barrier from the separate reactants probably grows too fast with temperature, by roughly 15 kJ/mol in 100 K, and these rates give no reliable activation energy."}, "known_errors": "These calculations missed their check against measurements, in every method. On 31 measured rates of molecules in water, ωB97M-V's barriers are 13 kJ/mol (17%) off on average, which is over a hundredfold in rate. It orders 49 of 53 clearly different pairs of molecules' rates rightly, but its differences are about as far off as the measured ones are large. Against 19 etch rates of Si, Ge and their compounds, each taken as one site's barrier, it's 27 kJ/mol (30%) off, and orders only 16 of 21 clear pairs rightly, so it doesn't predict selectivities. Its 22 activation energies are 30 kJ/mol (51%) too low on average. No molecule tested an oxidation, fluoride's attack on Si, or any bond of Si or Ge but Si–O, and nothing tested HfO₂, ZrO₂, a low-k film or any III–V compound but AlN. For metals, ωB97M-V's barriers are 15 kJ/mol (29%) too low on average for eight exchanges on dissolved Al and Ga. Against nine etch rates of metals' oxides they are 44 (54%) too low, and order only 8 of 14 clear pairs rightly. In our own tests, three new searches in place of the one, with an earlier and less thorough way of following them up, moved 102 barriers by 4 kJ/mol (6%) on average, 13 of them by over 10, and by at most 26. Converging and vibrating the structures again in a triple-zeta basis on every atom moved 21 smaller cases' barriers by 1.2 kJ/mol (1.4%) on average, and by at most 4. The forces leave out the grid's response. Adding it, on a finer grid, moved 34 structures' free energies by 0.3 kJ/mol on average (0.4% of a typical barrier), and by at most 3.", "separate_reactants": {"about": "The zero of every level is the cluster alone at 1 mol/L, and the etchant together with its waters at 13.8 mol/L, which is pure water's 55.3 shared among such clusters, each in the continuum. Its metal has taken up no more water there, so the other levels include any that it then binds.", "cluster": {"centre": "Ga2", "centre's_charge": 1.45, "centre's_neighbours": [{"atoms": "Ga2–O7", "group": "OH₂, which leaves", "length_ang": 1.993, "bond_order": 0.4, "charge": -0.66, "hydrogen_bonds_accepted": 0}, {"atoms": "Ga2–O1", "group": "OH₂", "length_ang": 1.995, "bond_order": 0.4, "charge": -0.66, "hydrogen_bonds_accepted": 0, "angle_from_the_leaving_atom": 89}, {"atoms": "Ga2–O3", "group": "OH₂", "length_ang": 1.993, "bond_order": 0.41, "charge": -0.66, "hydrogen_bonds_accepted": 0, "angle_from_the_leaving_atom": 91}, {"atoms": "Ga2–O4", "group": "OH₂", "length_ang": 1.994, "bond_order": 0.4, "charge": -0.66, "hydrogen_bonds_accepted": 0, "angle_from_the_leaving_atom": 88}, {"atoms": "Ga2–O5", "group": "OH₂", "length_ang": 1.997, "bond_order": 0.41, "charge": -0.66, "hydrogen_bonds_accepted": 0, "angle_from_the_leaving_atom": 180}, {"atoms": "Ga2–O6", "group": "OH₂", "length_ang": 1.994, "bond_order": 0.41, "charge": -0.66, "hydrogen_bonds_accepted": 0, "angle_from_the_leaving_atom": 89}], "highest_filled_eV": -13.334, "lowest_empty_eV": 0.027}, "etchant_with_its_waters": {"molecules": "4 H₂O", "highest_filled_eV": -11.552}}, "mechanism": "exchange of water, in which the metal's uptake of water isn't counted as a step of its own", "lowest_path_found": [{"point": "the reactants' complex", "molecules": "GaH₁₂O₆³⁺ + 4 H₂O", "free_energy_at_25_C_kJ_per_mol": {"ωB97M-V": -43.5, "PBE0-D3(BJ)": -50.5, "r²SCAN-D4": -51.0, "LC-ωPBE-D3(BJ)": -41.4, "CCSD(T)": -37.6, "ωB97M-V in C-PCM": -71.5}, "energy_without_thermal_terms_by_ωB97M-V_kJ_per_mol": -97.0, "centre": "Ga2", "centre's_charge": 1.39, "centre's_neighbours": [{"atoms": "Ga2–O7", "group": "OH₂, which leaves", "length_ang": 2.014, "bond_order": 0.4, "charge": -0.68, "hydrogen_bonds_accepted": 0}, {"atoms": "Ga2–O1", "group": "OH₂", "length_ang": 1.99, "bond_order": 0.43, "charge": -0.69, "hydrogen_bonds_accepted": 0, "angle_from_the_leaving_atom": 89}, {"atoms": "Ga2–O3", "group": "OH₂", "length_ang": 1.993, "bond_order": 0.42, "charge": -0.69, "hydrogen_bonds_accepted": 0, "angle_from_the_leaving_atom": 91}, {"atoms": "Ga2–O4", "group": "OH₂", "length_ang": 2.011, "bond_order": 0.4, "charge": -0.68, "hydrogen_bonds_accepted": 0, "angle_from_the_leaving_atom": 93}, {"atoms": "Ga2–O5", "group": "OH₂", "length_ang": 2.011, "bond_order": 0.4, "charge": -0.68, "hydrogen_bonds_accepted": 0, "angle_from_the_leaving_atom": 176}, {"atoms": "Ga2–O6", "group": "OH₂", "length_ang": 2.009, "bond_order": 0.4, "charge": -0.68, "hydrogen_bonds_accepted": 0, "angle_from_the_leaving_atom": 91}]}, {"point": "saddle 1", "what": "Between the two ends of its descents, Ga2–O7 breaks.", "unstable_mode_per_cm": "107i", "that_mode_mostly_changes": ["Ga2–O7"], "free_energy_at_25_C_kJ_per_mol": {"ωB97M-V": 9.0, "PBE0-D3(BJ)": -4.9, "r²SCAN-D4": -1.2, "LC-ωPBE-D3(BJ)": 6.1, "CCSD(T)": 11.6, "ωB97M-V in C-PCM": -4.4}, "energy_without_thermal_terms_by_ωB97M-V_kJ_per_mol": -41.0, "centre": "Ga2", "centre's_charge": 1.44, "centre's_neighbours": [{"atoms": "Ga2–O7", "group": "OH₂, which leaves", "length_ang": 2.879, "bond_order": 0.09, "charge": -0.73, "hydrogen_bonds_accepted": 1}, {"atoms": "Ga2–O1", "group": "OH₂", "length_ang": 1.942, "bond_order": 0.47, "charge": -0.69, "hydrogen_bonds_accepted": 0, "angle_from_the_leaving_atom": 61}, {"atoms": "Ga2–O3", "group": "OH₂", "length_ang": 2.0, "bond_order": 0.41, "charge": -0.67, "hydrogen_bonds_accepted": 0, "angle_from_the_leaving_atom": 93}, {"atoms": "Ga2–O4", "group": "OH₂", "length_ang": 1.916, "bond_order": 0.49, "charge": -0.7, "hydrogen_bonds_accepted": 0, "angle_from_the_leaving_atom": 168}, {"atoms": "Ga2–O5", "group": "OH₂", "length_ang": 1.981, "bond_order": 0.43, "charge": -0.67, "hydrogen_bonds_accepted": 0, "angle_from_the_leaving_atom": 80}, {"atoms": "Ga2–O6", "group": "OH₂", "length_ang": 1.922, "bond_order": 0.49, "charge": -0.69, "hydrogen_bonds_accepted": 0, "angle_from_the_leaving_atom": 80}]}, {"point": "the products' complex", "molecules": "GaH₁₂O₆³⁺ + 4 H₂O", "free_energy_at_25_C_kJ_per_mol": {"ωB97M-V": -39.3, "PBE0-D3(BJ)": -45.9, "r²SCAN-D4": -46.7, "LC-ωPBE-D3(BJ)": -36.6, "CCSD(T)": -33.0, "ωB97M-V in C-PCM": -63.9}, "energy_without_thermal_terms_by_ωB97M-V_kJ_per_mol": -97.9, "centre": "Ga2", "centre's_charge": 1.39, "centre's_neighbours": [{"atoms": "Ga2–O7", "group": "OH₂, which leaves", "length_ang": 3.628, "bond_order": 0, "charge": -0.72, "hydrogen_bonds_accepted": 2}, {"atoms": "Ga2–O1", "group": "OH₂", "length_ang": 1.999, "bond_order": 0.42, "charge": -0.69, "hydrogen_bonds_accepted": 0}, {"atoms": "Ga2–O3", "group": "OH₂", "length_ang": 2.004, "bond_order": 0.41, "charge": -0.68, "hydrogen_bonds_accepted": 0}, {"atoms": "Ga2–O4", "group": "OH₂", "length_ang": 2.004, "bond_order": 0.41, "charge": -0.69, "hydrogen_bonds_accepted": 0}, {"atoms": "Ga2–O5", "group": "OH₂", "length_ang": 2.008, "bond_order": 0.4, "charge": -0.68, "hydrogen_bonds_accepted": 0}, {"atoms": "Ga2–O6", "group": "OH₂", "length_ang": 2.008, "bond_order": 0.41, "charge": -0.68, "hydrogen_bonds_accepted": 0}, {"atoms": "Ga2–O11", "group": "OH₂", "length_ang": 2.008, "bond_order": 0.41, "charge": -0.68, "hydrogen_bonds_accepted": 0}], "imaginary_modes_counted_as_real_per_cm": ["40i"]}], "barrier": {"at_25_C_kJ_per_mol": {"ωB97M-V": 52.5, "PBE0-D3(BJ)": 45.5, "r²SCAN-D4": 49.8, "LC-ωPBE-D3(BJ)": 47.6, "CCSD(T)": 49.2, "ωB97M-V in C-PCM": 67.1}, "range_over_the_methods_kJ_per_mol": 21.6, "that_range_as_percent_of_ωB97M-V's_barrier": 41, "by_ωB97M-V_it_runs": "from the reactants' complex to saddle 1", "its_parts_by_ωB97M-V_kJ_per_mol": {"energy_in_a_vacuum": 86.7, "the_continuum": -30.7, "zero_point_energy": -4.7, "thermal_enthalpy": -1.6, "minus_T_times_entropy": 2.9}, "the_same_rise_by_the_structures'_B3LYP-D4_kJ_per_mol": 45.7}, "rates": [{"celsius": 25, "barrier_by_ωB97M-V_kJ_per_mol": 52.5, "log10_of_the_rate_per_second_in_pure_water": {"ωB97M-V": 3.6, "PBE0-D3(BJ)": 4.8, "r²SCAN-D4": 4.1, "LC-ωPBE-D3(BJ)": 4.5, "CCSD(T)": 4.2, "ωB97M-V in C-PCM": 1.0}}, {"celsius": 80, "barrier_by_ωB97M-V_kJ_per_mol": 53.2, "log10_of_the_rate_per_second_in_pure_water": {"ωB97M-V": 5.0, "PBE0-D3(BJ)": 6.0, "r²SCAN-D4": 5.4, "LC-ωPBE-D3(BJ)": 5.7, "CCSD(T)": 5.5, "ωB97M-V in C-PCM": 2.8}}, {"celsius": 160, "barrier_by_ωB97M-V_kJ_per_mol": 54.5, "log10_of_the_rate_per_second_in_pure_water": {"ωB97M-V": 6.4, "PBE0-D3(BJ)": 7.2, "r²SCAN-D4": 6.7, "LC-ωPBE-D3(BJ)": 7.0, "CCSD(T)": 6.8, "ωB97M-V in C-PCM": 4.6}}], "starts_in_the_search": 9463, "doubts": ["With a charge of +3, the continuum's errors are likely to be much larger than usual."], "series": ["[OH2]->[Ga+3:1](<-[OH2])(<-[OH2])(<-[OH2])(<-[OH2])<-[OH2:2] with each etchant"], "structures_ang": {"the separate cluster": ["O -1.650 -1.021 0.453", "Ga -0.033 0.054 -0.005", "O 0.233 0.543 1.908", "O -0.314 -0.417 -1.923", "O 1.148 -1.532 0.274", "O 1.542 1.181 -0.476", "O -1.208 1.639 -0.286", "H -1.689 -1.411 1.344", "H -1.913 -1.715 -0.178", "H -0.462 1.081 2.328", "H 0.451 -0.179 2.525", "H -0.510 0.317 -2.533", "H 0.364 -0.972 -2.349", "H 1.970 -1.577 -0.247", "H 0.731 -2.411 0.231", "H 2.219 1.308 0.214", "H 2.011 0.963 -1.301", "H -0.816 2.518 -0.137", "H -2.076 1.631 0.156"], "the reactants' complex": ["O -1.961 0.239 -0.237", "Ga 0.000 0.026 0.022", "O 1.966 -0.204 0.262", "O -0.138 -1.966 -0.221", "O -0.185 -0.175 2.015", "O 0.093 1.999 0.386", "O 0.247 0.338 -1.952", "O 2.580 2.199 1.347", "O -2.684 0.738 2.319", "O -2.629 -2.213 -1.144", "O 2.723 -0.591 -2.298", "H -2.423 0.471 0.611", "H -2.400 -0.576 -0.597", "H 2.391 0.586 0.687", "H 2.445 -0.378 -0.590", "H 0.572 -2.370 -0.749", "H -1.006 -2.257 -0.616", "H -0.031 -1.076 2.346", "H -1.077 0.114 2.350", "H -0.078 2.562 -0.388", "H 0.973 2.279 0.762", "H 1.116 -0.007 -2.300", "H -0.456 -0.017 -2.522", "H 2.713 2.292 2.304", "H 3.239 2.778 0.931", "H -3.380 0.218 2.752", "H -2.813 1.653 2.619", "H -3.275 -2.763 -0.670", "H -2.802 -2.358 -2.088", "H 3.404 -0.043 -2.722", "H 2.875 -1.495 -2.621"], "saddle 1": ["O 0.251 -2.182 1.030", "Ga -0.026 -0.331 0.515", "O 1.195 -0.613 -1.044", "O 1.267 0.731 1.448", "O -1.394 -0.194 1.941", "O -1.092 0.756 -0.658", "O -1.893 -2.315 -0.417", "O 2.320 2.458 -0.056", "O -3.203 1.405 0.857", "O 2.553 -2.743 -0.178", "O 0.332 2.505 -1.984", "H 1.106 -2.571 0.684", "H -0.504 -2.655 0.588", "H 1.639 0.181 -1.388", "H 1.882 -1.318 -0.895", "H 1.744 1.450 0.858", "H 0.948 1.161 2.261", "H -2.199 0.354 1.714", "H -1.696 -1.021 2.356", "H -0.596 1.454 -1.195", "H -1.915 1.152 -0.264", "H -1.900 -2.689 -1.312", "H -2.786 -2.458 -0.069", "H 1.702 2.525 -0.823", "H 3.175 2.184 -0.425", "H -4.085 1.082 0.609", "H -3.338 2.294 1.224", "H 3.377 -2.657 0.329", "H 2.661 -3.535 -0.730", "H 0.554 2.210 -2.883", "H -0.079 3.378 -2.095"], "the products' complex": ["O -0.722 -0.573 1.450", "Ga 0.243 0.375 -0.023", "O 1.911 -0.526 0.627", "O -0.235 -1.162 -1.216", "O -1.433 1.257 -0.692", "O 1.182 1.355 -1.503", "O 0.068 0.935 3.558", "O 1.644 -2.956 -0.424", "O 0.272 0.008 -3.618", "O -3.281 -0.090 0.680", "O 0.743 1.911 1.170", "H -0.524 -0.185 2.341", "H -1.706 -0.540 1.333", "H 2.747 -0.075 0.418", "H 1.994 -1.470 0.311", "H -0.149 -0.930 -2.176", "H 0.335 -1.958 -1.059", "H -2.260 0.888 -0.272", "H -1.468 2.224 -0.603", "H 0.967 0.981 -2.403", "H 2.151 1.401 -1.433", "H -0.592 1.373 4.121", "H 0.774 0.645 4.159", "H 1.434 -3.712 0.149", "H 2.290 -3.288 -1.069", "H -0.449 0.402 -4.137", "H 0.873 -0.395 -4.266", "H -3.808 -0.767 0.223", "H -3.896 0.359 1.282", "H 0.353 2.772 0.940", "H 0.542 1.740 2.132"]}, "run_times": ["search by a learned potential (OrbMol-v2) plus a model of solvation (31 atoms): 910 s on 32 vCPUs (AMD EPYC).", "convergence of saddles, with the descents to their ends, by B3LYP-D4 in C-PCM water, in PySCF (31 atoms): 1,302 s on 8 vCPUs (AMD EPYC).", "relaxation of the lowest candidates by B3LYP-D4 in C-PCM water, in PySCF, 2 runs (31 atoms): 648 to 687 s each on 8 vCPUs (AMD EPYC).", "search by a learned potential (OrbMol-v2) plus a model of solvation, 5 runs (12 to 31 atoms): 147 to 892 s each on 16 vCPUs (AMD EPYC, Intel Xeon).", "vibrations by B3LYP-D4 in C-PCM water, in PySCF, 3 runs (31 atoms): 713 to 1,094 s each on 32 vCPUs (AMD EPYC).", "def2-TZVPD single points in PySCF, in four functionals in SMD water, and in ωB97M-V also in C-PCM and a vacuum, 3 runs (31 atoms): 620 to 975 s each on 8 vCPUs (AMD EPYC).", "relaxation of the lowest candidates by B3LYP-D4 in C-PCM water, in PySCF, 2 runs (12 to 19 atoms): 133 to 272 s each on 4 vCPUs (AMD EPYC).", "vibrations by B3LYP-D4 in C-PCM water, in PySCF (19 atoms): 331 s on 16 vCPUs (AMD EPYC).", "vibrations by B3LYP-D4 in C-PCM water, in PySCF (12 atoms): 235 s on 4 vCPUs (Intel Xeon).", "def2-TZVPD single points in PySCF, in four functionals in SMD water, and in ωB97M-V also in C-PCM and a vacuum, 2 runs (12 to 19 atoms): 81 to 274 s each on 4 vCPUs (AMD EPYC)."]}